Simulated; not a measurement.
{"series": "Adsorption of trimethylsilyl compounds, Me3SiX, on Ru(0001), with a full layer of H in fcc hollows, beyond DFT", "what_changes": "the group X", "about": "These values are gathered from the members' own records, and the series may have further members that aren't given here. A pair of members is compared in the methods that have both. The methods disagree on it if two put it in opposite orders, each by more than any stated margin, and it's otherwise too close to tell if one is within that margin. Signs are counted likewise. A percentage is null where the mean size is within the margin. Agreement between methods doesn't show that they're right.", "quantities": [{"quantity": "adsorption energy, in eV", "methods_and_checks": ["Plane-wave PAW DFT, with one adsorbate in a periodic slab's cell. A learned potential proposed the poses, r²SCAN+rVV10 relaxed the best, and the other functionals took its lowest structure, which they relaxed again on metals and left as it was elsewhere, so another form may be lower in them. Each value is for the lowest structure found in which the adsorbate stays whole, counted from the clean slab and the free adsorbate, and is negative for binding. A member that reacted in every start, or in effect in its lowest structure, is missing. Reactions weren't searched for and no barrier was calculated, so a member with no remark on a lower product may be only metastable too. Members can also differ in their cell, as each one's coverage shows, and unlike surfaces in their slab's thickness and in how fully they're ended. The methods beyond DFT are single points on r²SCAN+rVV10's structures. The RPA takes the whole slab and PBEsol's orbitals, and rSE adds renormalised single excitations. A CCSD(T)-corrected value is RPA+rSE's on the slab, or failing that r²SCAN+rVV10's, plus CCSD(T)'s difference from it on a capped cluster."], "members": [{"member": "SiMe3Cl", "note": "1.0 per nm²; no bond to the surface; in r²SCAN+rVV10 its class is unchecked against measurements; in RPA its class is unchecked against measurements", "RPA": -0.31, "r²SCAN+rVV10": -0.43, "rev-vdW-DF2": -0.37, "vdW-DF2": -0.37}, {"member": "SiMe3(OMe)", "note": "1.0 per nm²; no bond to the surface; in r²SCAN+rVV10 its class is unchecked against measurements; in RPA its class is unchecked against measurements", "RPA": -0.35, "r²SCAN+rVV10": -0.53, "rev-vdW-DF2": -0.44, "vdW-DF2": -0.44}, {"member": "SiMe3(NMe2)", "note": "1.0 per nm²; no bond to the surface; in r²SCAN+rVV10 its class is unchecked against measurements; in RPA its class is unchecked against measurements", "RPA": -0.43, "r²SCAN+rVV10": -0.71, "rev-vdW-DF2": -0.62, "vdW-DF2": -0.58}], "agreement": {"margin": 0.05, "all methods": {"on_each_member's_sign": {"agree": 3, "disagree": 0}, "on_each_pair's_order": {"agree": 2, "disagree": 0, "too_close_to_tell": 1}}, "r²SCAN+rVV10 against RPA": {"on_each_member's_sign": {"agree": 3, "disagree": 0}, "on_each_pair's_order": {"agree": 2, "disagree": 0, "too_close_to_tell": 1}, "mean_difference": -0.193, "mean_absolute_difference_as_percent_of_the_mean_size": 53.2, "mean_absolute_difference_in_changes_between_members_as_percent_of_their_mean_size": 133.3}, "rev-vdW-DF2 against RPA": {"on_each_member's_sign": {"agree": 3, "disagree": 0}, "on_each_pair's_order": {"agree": 2, "disagree": 0, "too_close_to_tell": 1}, "mean_difference": -0.113, "mean_absolute_difference_as_percent_of_the_mean_size": 31.2, "mean_absolute_difference_in_changes_between_members_as_percent_of_their_mean_size": 108.3}, "vdW-DF2 against RPA": {"on_each_member's_sign": {"agree": 3, "disagree": 0}, "on_each_pair's_order": {"agree": 2, "disagree": 0, "too_close_to_tell": 1}, "mean_difference": -0.1, "mean_absolute_difference_as_percent_of_the_mean_size": 27.5, "mean_absolute_difference_in_changes_between_members_as_percent_of_their_mean_size": 75.0}}}]}